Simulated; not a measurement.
{"material": "I-4 Cu₂ZnGeTe₄(001) on F-43m BN(100)", "family": "junctions of semiconductors and insulators", "design": {"substrate": "BN F-43m", "film": "Cu2ZnGeTe4", "fit": 1}, "method": "One abrupt interface between two stoichiometric slabs in vacuum, at 0 K, with the film strained to the substrate. Indices are on the axes of each space group's standard setting. Each crystal was relaxed beforehand in r²SCAN+rVV10 in VASP. The learned potential PET-MAD ranked its faces and endings, and with D3 chose the arrangement, and but for magnetic metals and some other magnets set the film's thinning and inner displacements and each slab's far face, which DFT holds as they are. r²SCAN+rVV10 in our DFT code (PAW, 480 eV, dipole correction) relaxed up to 6 Å on each side of the interface, and the same atoms of each slab alone, for up to three pairs of endings. The values are those of the pair with the highest work of separation less the cost of its two cuts, which is the potential's less what the bare slabs gain in DFT. Band edges are those of the unstrained bulk crystals in HSE06, plus any spin–orbit shift from r²SCAN in VASP, lined up by the atoms' potentials in each slab's middle, and followed to the interface along any field there.", "check_against_measurements": {"summary": "The valence offsets were compared with published measurements on 103 pairs, whatever face was measured, and the conduction offsets on 40, many of them derived from measured gaps. They were 0.91 and 0.93 eV off (root mean square). Half of the valence offsets were within 0.38 eV, but 19 missed by over 1 eV, and the worst by 3.9 eV. Sorted afterwards, those with a face that is said to be made neutral by a partly filled plane, or with a warning of a field, did no better than predicting no change, and those with a gap of over 6 eV were about 1.2 eV off. The work and the dipole are unchecked. About a fifth of the library was added after this comparison: most of its magnets, ordered alloys and semimetals, every crystal of over 24 atoms, and those with Pr, Nd or a noble gas.", "properties": {"valence offset": {"bar": "missed, with a mean error in a change of 0.92 eV, against a bar of 0.35 and 1.76 for predicting no change", "least_change_taken_as_resolved": "0.95 eV"}, "conduction offset": {"bar": "missed, with a mean error in a change of 0.70 eV, against a bar of 0.35 and 1.42 for predicting no change", "least_change_taken_as_resolved": "0.95 eV"}}}, "warnings": ["Spin–orbit coupling may close or invert Cu₂ZnGeTe₄'s gap, which these edges don't allow for, so they may be out by a few tenths of an eV.", "Nothing tests how far the two crystals would react in time, or whether this interface could be grown. Other faces, endings or oxygen contents can give very different values."], "caution": "Some of these results are doubtful; see the notes after them.", "substrate": {"formula": "BN", "space_group": "F-43m", "lattice_lengths_A": [3.611, 3.611, 3.611], "face": "(100)", "cells_in_the_ending": 2, "outer_planes_before_relaxing": "B, N₂ at 0.9 Å, B₂ at 1.8 Å, N₂ at 2.7 Å", "on_the_relaxed_bare_face": "each element's outermost atom lies at a depth of 0.0 Å for B and 0.4 Å for N", "hse06_gap_eV": 5.79, "r2scan_rvv10_gap_without_spin_orbit_coupling_eV": 4.96, "spin_orbit_coupling_included": false, "bare_ionisation_energy_eV": 6.3, "bare_electron_affinity_eV": 0.51}, "film": {"formula": "Cu2ZnGeTe4", "space_group": "I-4", "lattice_lengths_A": [5.994, 5.994, 11.93], "face": "(001)", "cells_in_the_ending": 2, "outer_planes_before_relaxing": "CuGe, Te₄ at 1.5 Å, Cu₂Zn₂ at 3.0 Å", "on_the_relaxed_bare_face": "each element's outermost atom lies at a depth of 0.0 Å for Ge, 0.3 Å for Te, 1.2 Å for Cu and 1.9 Å for Zn", "note": "The lattice lengths are the unstrained crystal's, and the bare levels the strained film's.", "hse06_gap_eV": 0.39, "r2scan_rvv10_gap_without_spin_orbit_coupling_eV": 0.04, "spin_orbit_coupling_included": true, "bare_ionisation_energy_eV": 5.22, "bare_electron_affinity_eV": 4.83}, "fit": "2 cells of Cu₂ZnGeTe₄(001) on 10 of BN(100), with [110] along [02-1], in 65.2 Å² and 224 atoms; the film is strained by −4.8% and −4.8% in the plane and +5.7% along its normal", "values": {"valence_offset_eV": 1.3, "conduction_offset_eV": -4.11, "work_of_separation_J_per_m2": 1.2, "shortest_distance_across_A": 1.92, "interface_dipole_eV": 0.21, "alignment": "straddling (type I), with the lower conduction edge in Cu₂ZnGeTe₄ and the higher valence edge in Cu₂ZnGeTe₄"}, "standard_errors": {}, "definitions": {"valence_offset_eV": "The film's valence edge less the substrate's.", "conduction_offset_eV": "The film's conduction edge less the substrate's.", "work_of_separation_J_per_m2": "The energy to part the interface into two relaxed slabs, with the film still strained.", "shortest_distance_across_A": "The shortest distance between an atom of the substrate and one of the film.", "interface_dipole_eV": "How far joining raises the film's levels against the substrate's, from where a common vacuum level puts them."}, "search": ["the learned potential PET-MAD, with D3's dispersion, relaxed 64 placings of 2 pairs of endings, and has a work of separation of 1.48 J/m² for this one", "BN(100) is made neutral by a partly filled outer plane, and ends, before relaxing and in 2 cells of its face, in B, N₂ at 0.9 Å, B₂ at 1.8 Å, N₂ at 2.7 Å", "Cu₂ZnGeTe₄(001) is made neutral by a partly filled outer plane, and ends, before relaxing and in 2 cells of its face, in CuGe, Te₄ at 1.5 Å, Cu₂Zn₂ at 3.0 Å"], "other_endings": ["in the same DFT with BN ending in N, B₂ at 0.9 Å, N₂ at 1.8 Å, B₂ at 2.7 Å, which ranks 0.56 J/m² behind: valence offset +4.00 eV, conduction offset −1.40 eV, dipole −0.98 eV and work of separation 0.67 J/m², with a bare ionisation energy of 10.20 eV for BN and Ge–N nearest across (its joined cell's furthest atom, of Cu, moved 1.33 Å; less sure, for a field in a slab, next to no gap in the joined cell, states deep in a bare slab's gap, a rearranged joined cell, a rearranged bare slab and the start of a reaction or of mixing)"], "bonding": "shortest distance across 1.92 Å (Cu–N, the film's atom first); contacts within 1.17 times their covalent radii and 0.7 Å of both atoms' shortest: Cu–N 3.1 per nm² at 1.92–1.95 Å, Ge–N 3.1 per nm² at 1.97–1.99 Å, Ge–B 1.5 per nm² at 2.06 Å, Te–B 6.1 per nm² at 2.31–2.44 Å", "structure": {"cell_A": [[-2.553, 7.659, 0.0], [-7.659, -2.553, 0.0], [0.0, 0.0, 53.76]], "symbols": "B N N B B N N B B N N B B N N B B N N B B N N B B N N B B N N B B N N B B N N B B N N B B N N B B N N B B N N B B N N B B N N B B N N B B N N B B N N B B N N B B N N B B N N B B N N B B N N B B N N B B N N B B N N B B N N B B N N B B N N B B N N B B N N B B N N B B N N B B N N B B N N B B N N B B N N B B N N B B N N B Cu Ge Te Te Te Te Cu Zn Cu Zn Te Te Te Te Cu Ge Cu Ge Te Te Te Te Cu Zn Cu Zn Te Te Te Te Cu Ge Cu Ge Te Te Te Te Cu Zn Cu Zn Te Te Te Te Cu Ge Cu Ge Te Te Te Te Cu Zn Cu Zn Te Te Te Te Cu Ge", "substrate_atoms": 160, "positions_from_the_learned_potential_A": [[-5.11, 0.0, 7.28], [-5.11, 3.84, 7.66], [-5.11, 1.27, 7.66], [-6.38, 3.83, 8.56], [-6.38, 1.28, 8.56], [-6.37, 2.55, 9.47], [-3.84, 2.55, 9.47], [-5.11, 0.0, 10.38], [-5.11, 2.55, 10.38], [-5.11, 3.83, 11.27], [-5.11, 1.28, 11.27], [-6.38, 3.83, 12.17], [-6.38, 1.28, 12.17], [-6.38, 2.55, 13.07], [-3.83, 2.55, 13.07], [-5.11, 0.0, 13.98], [-5.11, 2.55, 13.98], [-5.11, 3.83, 14.88], [-5.11, 1.28, 14.88], [-3.83, 1.28, 15.78], [-6.38, 1.28, 15.78], [-6.38, 2.55, 16.68], [-3.83, 2.55, 16.68], [-5.11, 0.0, 17.58], [-5.11, 2.56, 17.59], [-5.1, 3.84, 18.47], [-5.11, 1.27, 18.49], [-3.84, 1.32, 19.4], [-6.38, 1.29, 19.41], [-6.33, 2.56, 20.3], [-3.88, 2.56, 20.27], [-5.06, 2.78, 20.95], [-7.66, 2.55, 7.28], [-5.11, -1.27, 7.66], [-7.66, 3.82, 7.66], [-6.38, -1.28, 8.56], [-8.93, 3.83, 8.56], [-8.92, 5.11, 9.47], [-6.4, 5.11, 9.47], [-7.66, 2.55, 10.38], [-7.66, 5.11, 10.38], [-5.11, -1.28, 11.27], [-7.66, 3.83, 11.27], [-6.38, -1.28, 12.17], [-8.94, 3.83, 12.17], [-8.94, 5.11, 13.07], [-6.38, 5.11, 13.07], [-7.66, 2.55, 13.98], [-7.66, 5.11, 13.98], [-5.11, -1.28, 14.88], [-7.66, 3.83, 14.88], [-6.38, 3.83, 15.78], [-8.94, 3.83, 15.78], [-8.94, 5.11, 16.68], [-6.38, 5.11, 16.68], [-7.66, 2.55, 17.58], [-7.66, 5.1, 17.58], [-5.11, -1.26, 18.47], [-7.66, 3.81, 18.47], [-6.38, 3.86, 19.38], [-8.94, 3.84, 19.39], [-8.89, 5.08, 20.24], [-6.42, 5.1, 20.21], [-7.64, 5.3, 20.87], [-0.0, 0.0, 7.28], [-7.66, 1.29, 7.66], [-7.66, -1.28, 7.66], [-1.28, 3.83, 8.56], [-1.28, 1.28, 8.56], [-1.26, 2.55, 9.47], [-6.4, -0.0, 9.47], [-10.21, 5.11, 10.38], [-7.66, 0.0, 10.38], [-7.66, 1.28, 11.27], [-7.66, -1.28, 11.27], [-1.28, 3.83, 12.17], [-1.28, 1.28, 12.17], [-1.28, 2.55, 13.07], [-6.38, 0.0, 13.07], [-7.66, -2.55, 13.98], [-7.66, 0.0, 13.98], [-7.66, 1.28, 14.88], [-7.66, -1.28, 14.88], [-6.38, -1.28, 15.78], [-1.28, 1.28, 15.78], [-1.28, 2.55, 16.68], [-6.38, 0.0, 16.68], [-2.55, 7.66, 17.58], [-7.66, -0.0, 17.59], [-7.65, 1.28, 18.49], [-7.66, -1.29, 18.48], [-6.41, -1.32, 19.38], [-1.29, 1.28, 19.41], [-1.23, 2.55, 20.25], [-6.45, 0.01, 20.34], [-7.75, -0.12, 21.0], [-2.56, 2.55, 7.28], [-2.55, 6.39, 7.66], [-2.55, 3.82, 7.66], [-3.83, 6.38, 8.56], [-3.83, 3.83, 8.56], [-3.82, 5.11, 9.47], [-8.95, 2.55, 9.47], [-2.55, 2.55, 10.38], [-2.55, 5.11, 10.38], [-2.55, 6.38, 11.27], [-2.55, 3.83, 11.27], [-3.83, 6.38, 12.17], [-3.83, 3.83, 12.17], [-3.83, 5.11, 13.07], [-8.94, 2.55, 13.07], [-2.55, 2.55, 13.98], [-2.55, 5.11, 13.98], [-2.55, 6.38, 14.88], [-2.55, 3.83, 14.88], [-1.28, 3.83, 15.78], [-3.83, 3.83, 15.78], [-3.83, 5.11, 16.68], [-8.94, 2.55, 16.68], [-2.55, 2.56, 17.58], [-2.55, 5.11, 17.59], [-2.55, 6.39, 18.47], [-2.54, 3.82, 18.47], [-1.27, 3.81, 19.4], [-3.81, 3.84, 19.4], [-3.77, 5.11, 20.25], [-8.97, 2.54, 20.27], [-2.58, 5.13, 20.95], [-5.11, 5.11, 7.28], [-2.55, 1.29, 7.66], [-5.11, 6.38, 7.66], [-3.83, 1.28, 8.56], [-3.83, -1.28, 8.56], [-3.82, -0.0, 9.47], [-1.29, -0.0, 9.47], [-5.11, 5.11, 10.38], [-2.55, 0.0, 10.38], [-2.55, 1.28, 11.27], [-5.11, 6.38, 11.27], [-3.83, 1.28, 12.17], [-3.83, -1.28, 12.17], [-3.83, 0.0, 13.07], [-1.28, 0.0, 13.07], [-5.11, 5.11, 13.98], [-2.55, 0.0, 13.98], [-2.55, 1.28, 14.88], [-5.11, 6.38, 14.88], [-3.83, 6.38, 15.78], [-3.83, -1.28, 15.78], [-3.83, 0.0, 16.68], [-1.28, 0.0, 16.68], [-5.1, 5.11, 17.57], [-2.55, 0.0, 17.59], [-2.56, 1.29, 18.48], [-5.1, 6.37, 18.46], [-3.83, 6.39, 19.41], [-6.35, 6.35, 19.36], [-3.79, -0.01, 20.26], [-1.34, 0.0, 20.27], [-2.52, 0.06, 20.95], [-0.98, 1.29, 44.45], [-2.17, 5.45, 46.48], [-7.58, 4.57, 45.36], [-4.21, 6.7, 45.29], [-2.59, 3.08, 45.25], [-6.51, 1.94, 45.26], [-6.08, 5.92, 43.65], [-9.65, 4.52, 43.71], [-8.19, 0.97, 43.62], [-4.54, 2.38, 43.62], [-7.64, -1.02, 42.06], [-9.07, 2.68, 41.99], [-5.19, 4.26, 41.97], [-4.02, 0.28, 42.12], [-5.84, -0.36, 40.46], [-7.12, 3.47, 40.46], [-3.29, 4.75, 40.46], [-2.01, 0.92, 40.46], [-3.87, 6.62, 38.87], [-7.82, 5.42, 38.87], [-6.42, 1.52, 38.87], [-2.72, 2.87, 38.87], [-9.67, 4.75, 37.3], [-5.84, 6.02, 37.3], [-4.57, 2.19, 37.3], [-8.4, 0.92, 37.3], [-3.89, 0.34, 35.74], [-5.24, 4.04, 35.74], [-9.0, 2.9, 35.74], [-7.79, -1.06, 35.74], [-2.01, 0.92, 34.15], [-3.29, 4.75, 34.15], [-7.12, 3.47, 34.15], [-5.84, -0.36, 34.15], [-7.7, 5.35, 32.57], [-3.99, 6.7, 32.57], [-2.59, 2.8, 32.57], [-6.55, 1.59, 32.57], [-5.85, 6.02, 31.0], [-9.67, 4.75, 31.0], [-8.4, 0.92, 31.0], [-4.57, 2.19, 31.0], [-7.72, -0.93, 29.43], [-9.07, 2.77, 29.43], [-5.17, 4.17, 29.43], [-3.96, 0.21, 29.43], [-5.84, -0.36, 27.85], [-7.12, 3.47, 27.85], [-3.29, 4.75, 27.85], [-2.01, 0.92, 27.85], [-3.77, 6.64, 26.3], [-7.7, 5.47, 26.2], [-6.51, 1.49, 26.28], [-2.78, 2.86, 26.31], [-9.66, 4.94, 24.69], [-5.64, 5.9, 24.58], [-4.59, 2.15, 24.75], [-8.57, 1.07, 24.71], [-3.18, 0.49, 23.2], [-5.59, 3.64, 23.02], [-2.09, 5.43, 23.21], [-7.46, -0.66, 23.18], [-7.66, 2.77, 21.74], [-5.1, -0.49, 21.69]], "relaxed_positions_A": [[-5.11, 0.0, 7.28], [-5.11, 3.84, 7.66], [-5.11, 1.27, 7.66], [-6.38, 3.83, 8.56], [-6.38, 1.28, 8.56], [-6.37, 2.55, 9.47], [-3.84, 2.55, 9.47], [-5.11, 0.0, 10.38], [-5.11, 2.55, 10.38], [-5.11, 3.83, 11.27], [-5.11, 1.28, 11.27], [-6.38, 3.83, 12.17], [-6.38, 1.28, 12.17], [-6.38, 2.55, 13.07], [-3.83, 2.55, 13.07], [-5.11, 0.0, 13.98], [-5.11, 2.55, 13.98], [-5.11, 3.83, 14.88], [-5.11, 1.28, 14.88], [-3.83, 1.28, 15.78], [-6.38, 1.28, 15.78], [-6.38, 2.55, 16.68], [-3.83, 2.55, 16.68], [-5.11, 0.0, 17.58], [-5.11, 2.56, 17.59], [-5.1, 3.84, 18.48], [-5.12, 1.27, 18.5], [-3.84, 1.32, 19.4], [-6.39, 1.29, 19.41], [-6.33, 2.57, 20.31], [-3.89, 2.57, 20.29], [-5.06, 2.78, 20.97], [-7.66, 2.55, 7.28], [-5.11, -1.27, 7.66], [-7.66, 3.82, 7.66], [-6.38, -1.28, 8.56], [-8.93, 3.83, 8.56], [-8.92, 5.11, 9.47], [-6.4, 5.11, 9.47], [-7.66, 2.55, 10.38], [-7.66, 5.11, 10.38], [-5.11, -1.28, 11.27], [-7.66, 3.83, 11.27], [-6.38, -1.28, 12.17], [-8.94, 3.83, 12.17], [-8.94, 5.11, 13.07], [-6.38, 5.11, 13.07], [-7.66, 2.55, 13.98], [-7.66, 5.11, 13.98], [-5.11, -1.28, 14.88], [-7.66, 3.83, 14.88], [-6.38, 3.83, 15.78], [-8.94, 3.83, 15.78], [-8.94, 5.11, 16.68], [-6.38, 5.11, 16.68], [-7.66, 2.55, 17.58], [-7.66, 5.11, 17.58], [-5.11, -1.26, 18.48], [-7.66, 3.81, 18.47], [-6.38, 3.88, 19.37], [-8.93, 3.85, 19.39], [-8.88, 5.08, 20.27], [-6.41, 5.1, 20.24], [-7.64, 5.33, 20.88], [-0.0, 0.0, 7.28], [-7.66, 1.29, 7.66], [-7.66, -1.28, 7.66], [-1.28, 3.83, 8.56], [-1.28, 1.28, 8.56], [-1.26, 2.55, 9.47], [-6.4, -0.0, 9.47], [-10.21, 5.11, 10.38], [-7.66, 0.0, 10.38], [-7.66, 1.28, 11.27], [-7.66, -1.28, 11.27], [-1.28, 3.83, 12.17], [-1.28, 1.28, 12.17], [-1.28, 2.55, 13.07], [-6.38, 0.0, 13.07], [-7.66, -2.55, 13.98], [-7.66, 0.0, 13.98], [-7.66, 1.28, 14.88], [-7.66, -1.28, 14.88], [-6.38, -1.28, 15.78], [-1.28, 1.28, 15.78], [-1.28, 2.55, 16.68], [-6.38, 0.0, 16.68], [-2.55, 7.65, 17.58], [-7.66, -0.0, 17.59], [-7.65, 1.28, 18.5], [-7.66, -1.29, 18.49], [-6.41, -1.32, 19.38], [-1.29, 1.28, 19.41], [-1.26, 2.55, 20.28], [-6.46, 0.02, 20.37], [-7.76, -0.14, 21.0], [-2.56, 2.55, 7.28], [-2.55, 6.39, 7.66], [-2.55, 3.82, 7.66], [-3.83, 6.38, 8.56], [-3.83, 3.83, 8.56], [-3.82, 5.11, 9.47], [-8.95, 2.55, 9.47], [-2.55, 2.55, 10.38], [-2.55, 5.11, 10.38], [-2.55, 6.38, 11.27], [-2.55, 3.83, 11.27], [-3.83, 6.38, 12.17], [-3.83, 3.83, 12.17], [-3.83, 5.11, 13.07], [-8.94, 2.55, 13.07], [-2.55, 2.55, 13.98], [-2.55, 5.11, 13.98], [-2.55, 6.38, 14.88], [-2.55, 3.83, 14.88], [-1.28, 3.83, 15.78], [-3.83, 3.83, 15.78], [-3.83, 5.11, 16.68], [-8.94, 2.55, 16.68], [-2.55, 2.56, 17.58], [-2.55, 5.11, 17.59], [-2.54, 6.39, 18.48], [-2.55, 3.82, 18.49], [-1.28, 3.8, 19.4], [-3.81, 3.85, 19.41], [-3.76, 5.11, 20.29], [-8.97, 2.54, 20.31], [-2.58, 5.13, 20.97], [-5.11, 5.11, 7.28], [-2.55, 1.29, 7.66], [-5.11, 6.38, 7.66], [-3.83, 1.28, 8.56], [-3.83, -1.28, 8.56], [-3.82, -0.0, 9.47], [-1.29, -0.0, 9.47], [-5.11, 5.11, 10.38], [-2.55, 0.0, 10.38], [-2.55, 1.28, 11.27], [-5.11, 6.38, 11.27], [-3.83, 1.28, 12.17], [-3.83, -1.28, 12.17], [-3.83, 0.0, 13.07], [-1.28, 0.0, 13.07], [-5.11, 5.11, 13.98], [-2.55, 0.0, 13.98], [-2.55, 1.28, 14.88], [-5.11, 6.38, 14.88], [-3.83, 6.38, 15.78], [-3.83, -1.28, 15.78], [-3.83, 0.0, 16.68], [-1.28, 0.0, 16.68], [-5.1, 5.11, 17.58], [-2.56, 0.0, 17.59], [-2.56, 1.29, 18.49], [-5.09, 6.38, 18.48], [-3.82, 6.38, 19.41], [-6.35, 6.36, 19.36], [-3.79, -0.01, 20.29], [-1.33, -0.0, 20.29], [-2.51, 0.05, 20.95], [-1.01, 1.28, 44.5], [-2.21, 5.44, 46.53], [-7.61, 4.57, 45.41], [-4.24, 6.69, 45.34], [-2.62, 3.08, 45.3], [-6.55, 1.94, 45.31], [-6.11, 5.92, 43.7], [-9.69, 4.52, 43.76], [-8.22, 0.97, 43.67], [-4.58, 2.37, 43.67], [-7.67, -1.02, 42.11], [-9.1, 2.67, 42.03], [-5.22, 4.26, 42.02], [-4.05, 0.27, 42.17], [-5.87, -0.36, 40.5], [-7.15, 3.47, 40.5], [-3.32, 4.74, 40.5], [-2.05, 0.91, 40.5], [-3.9, 6.62, 38.92], [-7.86, 5.42, 38.92], [-6.45, 1.51, 38.92], [-2.75, 2.86, 38.92], [-9.71, 4.74, 37.35], [-5.88, 6.02, 37.35], [-4.6, 2.19, 37.35], [-8.43, 0.91, 37.35], [-3.92, 0.34, 35.78], [-5.27, 4.04, 35.78], [-9.03, 2.89, 35.78], [-7.82, -1.07, 35.78], [-2.04, 0.91, 34.2], [-3.32, 4.74, 34.2], [-7.15, 3.47, 34.2], [-5.88, -0.36, 34.2], [-7.73, 5.34, 32.62], [-4.03, 6.69, 32.62], [-2.62, 2.79, 32.62], [-6.58, 1.59, 32.62], [-5.88, 6.02, 31.05], [-9.71, 4.74, 31.05], [-8.43, 0.91, 31.05], [-4.6, 2.19, 31.05], [-7.75, -0.94, 29.48], [-9.1, 2.76, 29.48], [-5.2, 4.17, 29.48], [-4.0, 0.21, 29.48], [-5.87, -0.36, 27.9], [-7.15, 3.47, 27.9], [-3.32, 4.74, 27.9], [-2.05, 0.91, 27.9], [-3.85, 6.61, 26.33], [-7.79, 5.46, 26.25], [-6.53, 1.47, 26.34], [-2.8, 2.88, 26.35], [-9.74, 4.9, 24.74], [-5.76, 5.91, 24.61], [-4.63, 2.15, 24.81], [-8.57, 1.05, 24.74], [-3.2, 0.51, 23.24], [-5.59, 3.65, 23.07], [-1.99, 5.45, 23.23], [-7.5, -0.72, 23.22], [-7.64, 2.78, 21.71], [-5.1, -0.45, 21.72]], "largest_force_eV_per_A": 0.168}, "notes_on_the_results": {"known_limit": "Our DFT code often warns that a k-mesh, which is shifted off Γ, lacks the crystal's symmetry. For 107 bulk crystals with that warning, the HSE06 gaps were within 0.1 eV of VASP's. Its effect on the slabs is untested. ", "warnings": ["BN's bare levels, and so the dipole, are those of its partly filled plane, and may be far from a real surface's. So may the line-up, where the crystals hardly bond.", "Cu₂ZnGeTe₄'s bare levels, and so the dipole, are those of its partly filled plane, and may be far from a real surface's. So may the line-up, where the crystals hardly bond.", "Alone, the slab of Cu₂ZnGeTe₄ has rearranged, moving an atom of Cu by 2.5 Å. Its bare levels are that slab's, and the work is measured against it."]}, "run_times": ["structure search with the learned potential PET-MAD and D3 (224 atoms): 713 s on 16 vCPUs (Intel Xeon).", "r²SCAN+rVV10 potentials and edges of a bulk crystal in our DFT code, 2 runs (2 to 8 atoms): 5 to 10 s each on 16 vCPUs (AMD EPYC).", "HSE06 band edges of a bulk crystal in our DFT code, 2 runs (2 to 8 atoms): 6 to 16 s each on 16 vCPUs (AMD EPYC).", "r²SCAN+rVV10 relaxation of a slab in our DFT code, 6 runs (64 to 224 atoms): 75 to 1,339 s each on 16 vCPUs (AMD EPYC, Intel Xeon).", "r²SCAN+rVV10 single point of a slab in our DFT code, 5 runs (64 to 224 atoms): 73 to 618 s each on 16 vCPUs (AMD EPYC, Intel Xeon)."]}